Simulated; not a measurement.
{"material": "amorphous Ge₁₈Si₁₆Te₄₆.₉Se₁₉.₁", "family": "chalcogenide glasses", "design": {"Ge": 18, "As": 0, "Sb": 0, "Si": 16, "Ga": 0, "chalcogens": {"Te": 71, "Se": 29}}, "nominal_atomic_percent": {"Ge": 18, "Si": 16, "Te": 46.86, "Se": 19.14}, "method": "One small cell of this glass, which a learned potential quenched from the melt. r²SCAN-D3 in the DFT code relaxed the atoms without spin, in a cell whose volume the potential had set, and HSE06 was run on the result. A gap lies between a cell's highest filled and lowest empty levels at Γ. The gap without tail states leaves about four orbitals per hundred atoms out of each band. The formation energy is from the elements' crystals, with no correction. The quench is many orders of magnitude faster than any real melt's, and the glass has no hydrogen or pores, so a deposited film may be denser or lighter. This composition may crystallise or unmix when it is really melted. In tests r²SCAN-D3 lowered the potential's resting cells by 20 to 75 meV/atom, so the potential's structures are approximate.", "check_against_measurements": "None of these values has been checked against measurements.", "atoms_in_the_cell": {"Ge": 14, "Se": 15, "Si": 13, "Te": 37}, "shows_crystalline_order": false, "formation_energy_ev_per_atom": -0.043, "r2scan_gap_ev": 0.413, "r2scan_gap_without_tail_states_ev": 1.102, "hse06_gap_ev": 0.566, "hse06_gap_without_tail_states_ev": 1.462, "relaxation": {"converged": true, "steps": 23, "energy_change_ev": -2.368, "largest_force_left_ev_per_angstrom": 0.032}, "structure_from_the_learned_potential": {"cubic_cell_side_angstrom": 13.95, "positions_angstrom": {"Ge": [[1.576, 4.04, 7.736], [5.765, 12.286, 4.372], [11.165, 11.112, 13.076], [6.538, 13.777, 8.189], [11.228, 12.922, 7.671], [2.746, 0.971, 0.026], [5.769, 3.231, 11.566], [4.971, 6.024, 3.337], [12.043, 4.07, 6.844], [3.933, 3.184, 8.459], [5.426, 2.614, 1.703], [8.835, 0.412, 5.181], [9.762, 12.541, 9.829], [0.866, 5.965, 2.641]], "Se": [[2.146, 10.177, 7.587], [12.074, 1.414, 0.094], [8.213, 1.287, 7.336], [7.076, 0.163, 3.568], [4.807, 12.847, 6.591], [13.099, 7.837, 8.611], [13.28, 11.652, 7.831], [13.599, 4.835, 0.785], [8.394, 5.863, 12.535], [12.042, 1.301, 7.386], [8.628, 2.529, 0.259], [1.796, 0.511, 7.667], [10.968, 10.394, 10.28], [12.301, 7.462, 12.242], [12.743, 13.738, 10.696]], "Si": [[10.098, 1.312, 12.895], [0.91, 8.28, 7.208], [8.668, 5.73, 5.521], [3.395, 0.66, 6.0], [12.979, 11.51, 10.074], [13.665, 0.465, 12.678], [8.113, 3.609, 12.247], [2.462, 0.153, 3.871], [0.123, 6.637, 13.473], [0.005, 8.016, 10.733], [5.292, 8.608, 5.744], [6.394, 6.374, 13.576], [0.071, 1.069, 6.263]], "Te": [[4.894, 10.13, 13.9], [3.623, 8.321, 3.9], [2.576, 6.415, 7.095], [5.417, 8.148, 12.036], [6.136, 6.162, 5.976], [12.014, 11.666, 1.698], [7.443, 11.53, 9.09], [1.11, 12.862, 0.166], [0.676, 3.318, 5.288], [0.911, 10.324, 11.256], [10.428, 2.252, 4.136], [9.12, 12.956, 12.625], [1.445, 2.225, 12.095], [4.822, 12.115, 12.027], [5.309, 5.039, 9.7], [9.29, 9.336, 13.88], [8.376, 3.992, 3.684], [9.502, 10.719, 2.278], [4.617, 4.521, 13.764], [4.825, 1.05, 9.874], [0.029, 13.467, 4.266], [1.72, 6.34, 11.516], [13.404, 4.104, 9.197], [2.658, 2.271, 2.361], [10.192, 12.149, 5.415], [7.127, 10.059, 4.846], [6.946, 7.249, 1.905], [5.314, 0.561, 13.706], [1.021, 8.251, 1.199], [12.507, 6.57, 4.364], [4.732, 2.786, 5.974], [9.811, 7.8, 4.742], [4.521, 9.254, 8.082], [13.7, 8.947, 5.057], [9.912, 2.657, 10.753], [3.647, 12.133, 2.815], [9.534, 4.883, 7.704]]}}, "structure_relaxed_by_dft": {"cubic_cell_side_angstrom": 13.95, "positions_angstrom": {"Ge": [[1.572, 4.089, 8.078], [5.748, 12.357, 4.25], [10.962, 11.232, 12.88], [6.443, 13.679, 8.099], [11.027, 12.926, 7.505], [2.773, 0.575, 0.089], [5.293, 3.112, 11.818], [5.286, 5.873, 3.318], [12.012, 4.048, 7.124], [4.034, 3.172, 8.571], [5.168, 2.918, 1.872], [8.781, 0.418, 5.067], [9.531, 12.856, 9.905], [0.491, 6.073, 2.452]], "Se": [[2.119, 10.154, 7.217], [11.932, 1.376, 0.019], [8.11, 1.189, 7.23], [7.02, 0.227, 3.432], [4.759, 12.883, 6.447], [13.042, 7.885, 8.508], [13.104, 11.638, 7.702], [13.742, 4.811, 0.495], [8.224, 5.684, 12.404], [12.139, 1.289, 7.465], [8.534, 2.509, 0.389], [1.882, 0.445, 7.682], [10.731, 10.601, 10.295], [12.353, 7.324, 12.056], [12.711, 13.726, 10.691]], "Si": [[9.873, 1.233, 12.96], [0.947, 8.137, 7.207], [8.84, 5.82, 5.686], [3.411, 0.83, 6.007], [12.837, 11.531, 9.958], [13.599, 0.316, 12.754], [7.705, 3.431, 12.351], [2.476, 0.333, 3.883], [0.261, 6.668, 13.244], [0.022, 7.999, 10.594], [5.37, 8.732, 5.379], [6.535, 6.455, 13.746], [0.144, 1.168, 6.329]], "Te": [[4.344, 10.0, 13.86], [3.67, 8.085, 3.715], [2.718, 6.431, 7.638], [5.981, 8.416, 12.272], [6.307, 6.346, 5.902], [12.066, 11.917, 1.823], [7.4, 11.477, 8.975], [0.735, 12.585, 0.395], [0.905, 3.447, 5.594], [0.77, 10.359, 11.11], [10.423, 2.266, 4.291], [8.823, 12.895, 12.868], [1.529, 1.883, 12.105], [4.456, 12.226, 12.348], [5.474, 4.928, 9.771], [9.461, 9.194, 13.807], [8.921, 4.424, 3.525], [11.295, 9.36, 1.916], [4.518, 4.861, 13.867], [4.89, 0.921, 9.871], [0.054, 13.689, 4.253], [1.966, 6.585, 11.362], [13.367, 4.087, 9.49], [2.511, 2.328, 2.274], [10.333, 12.309, 5.012], [7.216, 10.229, 4.458], [7.31, 7.154, 2.062], [5.439, 0.706, 0.05], [0.998, 8.278, 1.087], [12.262, 6.581, 4.44], [4.801, 2.896, 6.067], [9.912, 8.037, 5.163], [4.55, 9.472, 7.684], [0.011, 8.667, 4.938], [9.442, 2.433, 10.77], [3.466, 12.115, 2.995], [9.45, 4.83, 7.885]]}}, "run_times": ["a learned potential's quench at 0.5 K/ps in LAMMPS, 4 melts to a run, 4 runs (399 to 401 atoms): 6,226 to 6,344 s each on 4 vCPUs (AMD EPYC).", "a learned potential's quench of 6 small cells in LAMMPS (79 atoms): 314 s on 4 vCPUs (AMD EPYC).", "r²SCAN-D3 relaxation, 6 runs (78 to 82 atoms): 174 to 455 s each on 16 vCPUs (AMD EPYC).", "r²SCAN-D3 single point, 6 runs (78 to 82 atoms): 12 to 15 s each on 16 vCPUs (AMD EPYC).", "HSE06 single point, 6 runs (78 to 82 atoms): 39 to 104 s each on 16 vCPUs (AMD EPYC, Intel Xeon)."]}